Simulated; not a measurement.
{"series": "Competing phases: a (110) superlattice of perovskite SrTiO₃ and SrZrO₃, stress-free", "what_changes": "the number of planes of each", "about": "These values are gathered from the members' own records, and the series may have further members that aren't given here. A pair of members is compared in the methods that have both. The methods disagree on it if two put it in opposite orders, each by more than any stated margin, and it's otherwise too close to tell if one is within that margin. Signs are counted likewise. A percentage is null where the mean size is within the margin. Agreement between methods doesn't show that they're right.", "quantities": [{"quantity": "its energy over the compounds into which it could split, in meV per formula unit", "methods_and_checks": ["DFT in VASP at 0 K, in small ordered cells, from structures that the learned potential PET-MAD proposed. Each functional has its own relaxations, but for HSE06, which is on the r²SCAN+rVV10 structures. For such cells it has no check against measurements."], "members": [{"member": "3 and 1", "r²SCAN+rVV10": 80.4, "PBEsol": 72.1, "LDA": 83.7, "HSE06": 74.0}, {"member": "1 and 1", "r²SCAN+rVV10": 99.4, "PBEsol": 89.2, "LDA": 110.4, "HSE06": 83.8}, {"member": "2 and 2", "r²SCAN+rVV10": 88.8, "PBEsol": 77.7, "LDA": 92.0, "HSE06": 78.9}, {"member": "1 and 3", "r²SCAN+rVV10": 58.9, "PBEsol": 52.1, "LDA": 62.6, "HSE06": 49.4}], "agreement": {"margin": 1.5, "all methods": {"on_each_member's_sign": {"agree": 4, "disagree": 0}, "on_each_pair's_order": {"agree": 6, "disagree": 0}}, "PBEsol against r²SCAN+rVV10": {"on_each_member's_sign": {"agree": 4, "disagree": 0}, "on_each_pair's_order": {"agree": 6, "disagree": 0}, "mean_difference": -9.1, "mean_absolute_difference_as_percent_of_the_mean_size": 11.1, "mean_absolute_difference_in_changes_between_members_as_percent_of_their_mean_size": 11.4}, "LDA against r²SCAN+rVV10": {"on_each_member's_sign": {"agree": 4, "disagree": 0}, "on_each_pair's_order": {"agree": 6, "disagree": 0}, "mean_difference": 5.3, "mean_absolute_difference_as_percent_of_the_mean_size": 6.5, "mean_absolute_difference_in_changes_between_members_as_percent_of_their_mean_size": 18.3}, "HSE06 against r²SCAN+rVV10": {"on_each_member's_sign": {"agree": 4, "disagree": 0}, "on_each_pair's_order": {"agree": 6, "disagree": 0}, "mean_difference": -10.4, "mean_absolute_difference_as_percent_of_the_mean_size": 12.6, "mean_absolute_difference_in_changes_between_members_as_percent_of_their_mean_size": 21.6}}}]}